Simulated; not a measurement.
{"material": "C2/c Ba₂ZnO₃(001) on Pbam Ca₂SnO₄(111)", "family": "junctions of semiconductors and insulators", "design": {"substrate": "Ca2SnO4", "film": "Ba2ZnO3", "fit": 1}, "method": "One abrupt interface between two stoichiometric slabs in vacuum, at 0 K, with the film strained to the substrate. Indices are on the axes of each space group's standard setting. Each crystal was relaxed beforehand in r²SCAN+rVV10 in VASP. The learned potential PET-MAD ranked its faces and endings, and with D3 chose the arrangement, and but for magnetic metals and some other magnets set the film's thinning and inner displacements and each slab's far face, which DFT holds as they are. r²SCAN+rVV10 in our DFT code (PAW, 480 eV, dipole correction) relaxed up to 6 Å on each side of the interface, and the same atoms of each slab alone, for up to three pairs of endings. The values are those of the pair with the highest work of separation less the cost of its two cuts, which is the potential's less what the bare slabs gain in DFT. Band edges are those of the unstrained bulk crystals in HSE06, plus any spin–orbit shift from r²SCAN in VASP, lined up by the atoms' potentials in each slab's middle, and followed to the interface along any field there.", "check_against_measurements": {"summary": "The valence offsets were compared with published measurements on 103 pairs, whatever face was measured, and the conduction offsets on 40, many of them derived from measured gaps. They were 0.91 and 0.93 eV off (root mean square). Half of the valence offsets were within 0.38 eV, but 19 missed by over 1 eV, and the worst by 3.9 eV. Sorted afterwards, those with a face that is said to be made neutral by a partly filled plane, or with a warning of a field, did no better than predicting no change, and those with a gap of over 6 eV were about 1.2 eV off. The work and the dipole are unchecked. About a fifth of the library was added after this comparison: most of its magnets, ordered alloys and semimetals, every crystal of over 24 atoms, and those with Pr, Nd or a noble gas.", "properties": {"valence offset": {"bar": "missed, with a mean error in a change of 0.92 eV, against a bar of 0.35 and 1.76 for predicting no change", "least_change_taken_as_resolved": "0.95 eV"}, "conduction offset": {"bar": "missed, with a mean error in a change of 0.70 eV, against a bar of 0.35 and 1.42 for predicting no change", "least_change_taken_as_resolved": "0.95 eV"}}}, "known_limit": "Our DFT code often warns that a k-mesh, which is shifted off Γ, lacks the crystal's symmetry. For 107 bulk crystals with that warning, the HSE06 gaps were within 0.1 eV of VASP's. Its effect on the slabs is untested.", "warnings": ["Nothing tests how far the two crystals would react in time, or whether this interface could be grown. Other faces, endings or oxygen contents can give very different values."], "substrate": {"formula": "Ca2SnO4", "space_group": "Pbam", "lattice_lengths_A": [5.748, 9.68, 3.268], "face": "(111)", "cells_in_the_ending": 1, "outer_planes_before_relaxing": "CaO₃, CaO at 0.7 Å, Sn₂O at 1.0 Å, Ca at 1.2 Å", "on_the_relaxed_bare_face": "each element's outermost atom lies at a depth of 0.0 Å for O, 0.3 Å for Ca and 1.0 Å for Sn", "hse06_gap_eV": 4.47, "r2scan_rvv10_gap_without_spin_orbit_coupling_eV": 3.46, "spin_orbit_coupling_included": true, "bare_ionisation_energy_eV": 6.29, "bare_electron_affinity_eV": 1.82}, "film": {"formula": "Ba2ZnO3", "space_group": "C2/c", "lattice_lengths_A": [5.803, 11.328, 12.557], "face": "(001)", "cells_in_the_ending": 1, "outer_planes_before_relaxing": "O, Ba at 0.5 Å, BaO at 1.4 Å, Zn at 1.6 Å", "on_the_relaxed_bare_face": "each element's outermost atom lies at a depth of 0.0 Å for O, 0.3 Å for Ba and 1.3 Å for Zn", "note": "The lattice lengths are the unstrained crystal's, and the bare levels the strained film's.", "hse06_gap_eV": 4.47, "r2scan_rvv10_gap_without_spin_orbit_coupling_eV": 3.44, "spin_orbit_coupling_included": true, "bare_ionisation_energy_eV": 5.17, "bare_electron_affinity_eV": 0.71}, "fit": "2 cells of Ba₂ZnO₃(001) on 1 of Ca₂SnO₄(111), with [1-10] along [10-1], in 66.7 Å² and 170 atoms; the film is strained by +4.8% and −3.1% in the plane and −0.5% along its normal", "values": {"valence_offset_eV": 0.39, "conduction_offset_eV": 0.38, "work_of_separation_J_per_m2": 1.67, "shortest_distance_across_A": 2.1, "interface_dipole_eV": -0.73, "alignment": "staggered (type II), with the lower conduction edge in Ca₂SnO₄ and the higher valence edge in Ba₂ZnO₃"}, "standard_errors": {}, "definitions": {"valence_offset_eV": "The film's valence edge less the substrate's.", "conduction_offset_eV": "The film's conduction edge less the substrate's.", "work_of_separation_J_per_m2": "The energy to part the interface into two relaxed slabs, with the film still strained.", "shortest_distance_across_A": "The shortest distance between an atom of the substrate and one of the film.", "interface_dipole_eV": "How far joining raises the film's levels against the substrate's, from where a common vacuum level puts them."}, "search": ["the learned potential PET-MAD, with D3's dispersion, relaxed 32 placings, and has a work of separation of 1.73 J/m² for this one", "Ca₂SnO₄ ends, before relaxing and in one cell of its face, in CaO₃, CaO at 0.7 Å, Sn₂O at 1.0 Å, Ca at 1.2 Å", "Ba₂ZnO₃ ends, before relaxing and in one cell of its face, in O, Ba at 0.5 Å, BaO at 1.4 Å, Zn at 1.6 Å"], "other_endings": [], "bonding": "shortest distance across 2.10 Å (O–Sn, the film's atom first); contacts within 1.17 times their covalent radii and 0.7 Å of both atoms' shortest: O–Sn 3.0 per nm² at 2.10 Å, O–Ca 3.0 per nm² at 2.38–2.62 Å, Ba–O 9.0 per nm² at 2.47–3.04 Å", "structure": {"cell_A": [[6.612, 0.0, 0.0], [1.615, 10.089, 0.0], [0.0, 0.0, 50.4]], "symbols": "O O Ca O Ca O Sn Sn O Ca O Ca O O O O Ca O Ca O Sn Sn O Ca O Ca O O O O Ca O Ca O Sn Sn O Ca O Ca O O O O Ca O Ca O Sn Sn O Ca O Ca O O O O Ca O Ca O Sn Sn O Ca O Ca O O O O Ca O Ca O Sn Sn O Ca O Ca O O O O Ca O Ca O Sn Sn O Ca O Ca O O O Ba O Ba Zn O O Zn Ba O Ba O O Ba O Ba Zn O O Zn Ba O Ba O O Ba O Ba Zn O O Zn Ba O Ba O O Ba O Ba Zn O O Zn Ba O Ba O O Ba O Ba Zn O O Zn Ba O Ba O O Ba O Ba Zn O O Zn Ba O Ba O", "substrate_atoms": 98, "positions_from_the_learned_potential_A": [[7.23, 8.72, 6.87], [1.83, 0.02, 7.18], [6.73, 3.78, 7.12], [5.85, 5.8, 7.3], [5.01, 8.51, 7.31], [4.54, 3.34, 7.5], [4.02, 5.23, 7.95], [6.55, 0.04, 7.85], [3.27, 7.06, 7.9], [2.81, 1.87, 8.01], [2.01, 4.48, 8.26], [7.61, 6.91, 8.24], [4.55, 0.5, 8.7], [0.41, 1.94, 8.47], [5.71, 7.8, 9.52], [1.76, 9.22, 9.71], [5.21, 2.7, 9.77], [4.23, 4.99, 9.98], [3.45, 7.73, 10.16], [2.92, 2.48, 10.27], [2.24, 4.38, 10.45], [6.37, 9.46, 10.46], [1.61, 6.29, 10.55], [1.11, 1.11, 10.75], [6.94, 3.71, 11.05], [5.97, 6.06, 11.1], [4.44, 9.7, 11.35], [5.46, 1.05, 11.38], [4.09, 6.96, 12.27], [6.71, 8.41, 12.29], [3.61, 1.97, 12.48], [2.6, 4.27, 12.55], [1.81, 6.9, 12.86], [1.34, 1.7, 13.01], [0.66, 3.6, 13.16], [4.77, 8.64, 13.16], [6.58, 5.5, 13.32], [6.11, 0.3, 13.47], [5.33, 2.93, 13.78], [4.31, 5.23, 13.85], [2.83, 8.88, 14.04], [3.84, 0.24, 14.06], [2.47, 6.16, 14.99], [5.1, 7.61, 15.01], [2.0, 1.17, 15.2], [0.98, 3.47, 15.28], [6.81, 6.1, 15.59], [6.34, 0.9, 15.74], [5.65, 2.8, 15.89], [3.15, 7.84, 15.89], [4.97, 4.7, 16.04], [6.11, 9.59, 16.2], [3.71, 2.13, 16.5], [2.7, 4.43, 16.58], [7.82, 8.08, 16.77], [3.84, 9.53, 16.79], [7.47, 5.36, 17.72], [3.48, 6.81, 17.74], [0.38, 0.37, 17.93], [5.98, 2.67, 18.01], [5.2, 5.3, 18.31], [4.72, 0.1, 18.46], [4.04, 2.0, 18.62], [1.54, 7.04, 18.62], [3.35, 3.9, 18.77], [4.5, 8.79, 18.92], [2.1, 1.33, 19.23], [1.08, 3.63, 19.3], [6.21, 7.28, 19.49], [2.22, 8.73, 19.52], [5.86, 4.55, 20.44], [1.87, 6.0, 20.46], [6.99, 9.65, 20.65], [4.36, 1.88, 20.73], [3.61, 4.5, 21.04], [4.71, 9.38, 21.18], [2.41, 1.2, 21.32], [6.53, 6.25, 21.34], [1.76, 3.12, 21.48], [2.86, 7.95, 21.65], [0.48, 0.55, 21.91], [6.08, 2.83, 22.01], [4.58, 6.44, 22.2], [7.22, 7.91, 22.24], [4.28, 3.71, 23.25], [6.86, 5.21, 23.16], [5.38, 8.87, 23.35], [2.72, 1.1, 23.42], [1.95, 3.76, 23.65], [3.04, 8.55, 23.9], [0.78, 0.37, 24.04], [4.92, 5.48, 24.1], [6.79, 2.33, 24.19], [1.26, 7.06, 24.43], [7.08, 9.92, 24.62], [4.44, 1.85, 24.63], [2.97, 5.53, 24.85], [5.63, 7.25, 24.87], [4.4, 7.13, 43.53], [5.7, 4.33, 43.2], [3.59, 3.04, 42.4], [2.58, 5.96, 42.22], [1.67, 2.46, 42.23], [0.95, 3.93, 41.14], [5.29, 5.88, 41.05], [2.75, 0.27, 39.98], [3.67, 3.79, 39.79], [1.96, 6.34, 39.6], [4.51, 7.28, 38.89], [5.91, 4.69, 38.34], [2.47, 3.37, 37.52], [3.87, 0.76, 37.0], [3.95, 6.7, 36.27], [4.69, 4.25, 36.04], [5.61, 7.77, 35.9], [4.86, 9.17, 34.79], [3.07, 2.15, 34.83], [6.69, 5.61, 33.72], [3.3, 7.13, 33.58], [4.82, 4.95, 33.36], [2.47, 3.6, 32.63], [3.64, 1.0, 32.1], [4.41, 7.72, 31.29], [5.56, 5.1, 30.74], [3.28, 3.75, 30.05], [2.17, 6.64, 29.8], [1.42, 3.15, 29.72], [7.32, 4.61, 28.61], [4.94, 6.53, 28.49], [2.55, 0.97, 27.49], [3.37, 4.59, 27.32], [4.11, 2.05, 26.97], [3.86, 7.99, 26.42], [5.56, 4.81, 25.97], [6.9, 2.09, 43.53], [3.2, 9.37, 43.2], [7.7, 8.09, 42.4], [5.08, 0.92, 42.22], [5.78, 7.5, 42.23], [5.06, 8.97, 41.14], [1.18, 0.84, 41.05], [6.86, 5.31, 39.98], [7.78, 8.83, 39.79], [4.45, 1.3, 39.6], [0.4, 2.24, 38.89], [3.41, 9.74, 38.34], [6.58, 8.41, 37.52], [1.37, 5.8, 37.0], [6.45, 1.65, 36.27], [2.19, 9.3, 36.04], [1.49, 2.72, 35.9], [0.74, 4.13, 34.79], [7.18, 7.2, 34.83], [2.58, 0.56, 33.72], [5.79, 2.08, 33.58], [2.33, 9.99, 33.36], [6.59, 8.65, 32.63], [1.14, 6.04, 32.1], [6.91, 2.67, 31.29], [1.47, 0.02, 30.76], [7.32, 8.77, 30.03], [4.75, 1.57, 29.87], [5.46, 8.1, 29.63], [4.89, 9.61, 28.54], [1.06, 1.51, 28.7], [6.49, 5.96, 27.33], [7.3, 9.45, 27.23], [1.44, 7.08, 27.05], [6.71, 2.77, 26.71], [1.36, 0.38, 26.06]], "relaxed_positions_A": [[7.23, 8.72, 6.87], [1.83, 0.02, 7.18], [6.73, 3.78, 7.12], [5.85, 5.8, 7.3], [5.01, 8.51, 7.31], [4.54, 3.34, 7.5], [4.02, 5.23, 7.95], [6.55, 0.04, 7.85], [3.27, 7.06, 7.9], [2.81, 1.87, 8.01], [2.01, 4.48, 8.26], [7.61, 6.91, 8.24], [4.55, 0.5, 8.7], [0.41, 1.94, 8.47], [5.71, 7.8, 9.52], [1.76, 9.22, 9.71], [5.21, 2.7, 9.77], [4.23, 4.99, 9.98], [3.45, 7.73, 10.16], [2.92, 2.48, 10.27], [2.24, 4.38, 10.45], [6.37, 9.46, 10.46], [1.61, 6.29, 10.55], [1.11, 1.11, 10.75], [6.94, 3.71, 11.05], [5.97, 6.06, 11.1], [4.44, 9.7, 11.35], [5.46, 1.05, 11.38], [4.09, 6.96, 12.27], [6.71, 8.41, 12.29], [3.61, 1.97, 12.48], [2.6, 4.27, 12.55], [1.81, 6.9, 12.86], [1.34, 1.7, 13.01], [0.66, 3.6, 13.16], [4.77, 8.64, 13.16], [6.58, 5.5, 13.32], [6.11, 0.3, 13.47], [5.33, 2.93, 13.78], [4.31, 5.23, 13.85], [2.83, 8.88, 14.04], [3.84, 0.24, 14.06], [2.47, 6.16, 14.99], [5.1, 7.61, 15.01], [2.0, 1.17, 15.2], [0.98, 3.47, 15.28], [6.81, 6.1, 15.59], [6.34, 0.9, 15.74], [5.65, 2.8, 15.89], [3.15, 7.84, 15.89], [4.97, 4.7, 16.04], [6.11, 9.59, 16.2], [3.71, 2.13, 16.5], [2.7, 4.43, 16.58], [7.82, 8.08, 16.77], [3.84, 9.53, 16.79], [7.47, 5.36, 17.72], [3.48, 6.81, 17.74], [0.38, 0.37, 17.93], [5.98, 2.67, 18.01], [5.2, 5.3, 18.31], [4.72, 0.1, 18.46], [4.04, 2.0, 18.62], [1.54, 7.04, 18.62], [3.35, 3.9, 18.77], [4.5, 8.79, 18.92], [2.1, 1.33, 19.23], [1.08, 3.63, 19.3], [6.21, 7.28, 19.49], [2.22, 8.73, 19.52], [5.86, 4.56, 20.44], [1.87, 6.0, 20.46], [6.99, 9.64, 20.65], [4.36, 1.88, 20.73], [3.6, 4.5, 21.03], [4.71, 9.38, 21.18], [2.41, 1.2, 21.32], [6.53, 6.25, 21.34], [1.75, 3.12, 21.48], [2.87, 7.96, 21.66], [0.48, 0.55, 21.92], [6.08, 2.83, 22.01], [4.59, 6.45, 22.2], [7.22, 7.92, 22.24], [4.28, 3.72, 23.25], [6.86, 5.21, 23.16], [5.38, 8.86, 23.35], [2.72, 1.1, 23.42], [1.94, 3.76, 23.64], [3.05, 8.56, 23.91], [0.78, 0.37, 24.03], [4.93, 5.49, 24.09], [6.79, 2.33, 24.19], [1.26, 7.06, 24.43], [7.08, 9.93, 24.62], [4.44, 1.85, 24.63], [2.97, 5.53, 24.85], [5.64, 7.25, 24.87], [4.39, 7.12, 43.53], [5.69, 4.31, 43.19], [3.57, 3.03, 42.4], [2.57, 5.95, 42.22], [1.66, 2.44, 42.23], [0.93, 3.91, 41.14], [5.28, 5.87, 41.05], [2.74, 0.25, 39.98], [3.66, 3.77, 39.79], [1.94, 6.33, 39.6], [4.5, 7.27, 38.89], [5.9, 4.68, 38.34], [2.46, 3.35, 37.52], [3.86, 0.74, 36.99], [3.93, 6.68, 36.27], [4.68, 4.24, 36.04], [5.59, 7.75, 35.9], [4.85, 9.16, 34.79], [3.06, 2.14, 34.82], [6.68, 5.59, 33.72], [3.28, 7.11, 33.58], [4.81, 4.94, 33.36], [2.46, 3.59, 32.63], [3.63, 0.99, 32.1], [4.4, 7.7, 31.29], [5.55, 5.09, 30.74], [3.28, 3.75, 30.06], [2.17, 6.63, 29.79], [1.42, 3.14, 29.72], [7.33, 4.61, 28.62], [4.94, 6.53, 28.5], [2.53, 0.97, 27.48], [3.35, 4.58, 27.31], [4.11, 2.05, 26.97], [3.86, 7.98, 26.43], [5.55, 4.81, 25.98], [6.89, 2.07, 43.53], [3.19, 9.36, 43.19], [7.69, 8.07, 42.4], [5.07, 0.91, 42.22], [5.77, 7.49, 42.23], [5.05, 8.96, 41.14], [1.17, 0.82, 41.05], [6.85, 5.3, 39.98], [7.77, 8.82, 39.79], [4.44, 1.28, 39.6], [0.39, 2.22, 38.89], [3.4, 9.72, 38.34], [6.57, 8.4, 37.52], [1.36, 5.79, 36.99], [6.43, 1.64, 36.27], [2.18, 9.28, 36.04], [1.48, 2.71, 35.9], [0.73, 4.12, 34.79], [7.17, 7.18, 34.82], [2.57, 0.55, 33.72], [5.78, 2.07, 33.58], [2.31, 9.98, 33.36], [6.57, 8.63, 32.63], [1.13, 6.03, 32.1], [6.9, 2.66, 31.29], [1.46, 0.0, 30.76], [7.32, 8.76, 30.04], [4.75, 1.55, 29.86], [5.46, 8.1, 29.63], [4.91, 9.62, 28.55], [1.05, 1.5, 28.71], [6.49, 5.96, 27.33], [7.28, 9.44, 27.21], [1.45, 7.07, 27.05], [6.69, 2.77, 26.73], [1.35, 0.37, 26.06]], "largest_force_eV_per_A": 0.049}, "run_times": ["structure search with the learned potential PET-MAD and D3 (170 atoms): 316 s on 16 vCPUs (AMD EPYC).", "r²SCAN+rVV10 potentials and edges of a bulk crystal in our DFT code, 2 runs (14 to 24 atoms): 14 to 17 s each on 16 vCPUs (AMD EPYC, Intel Xeon).", "HSE06 band edges of a bulk crystal in our DFT code (14 atoms): 13 s on 16 vCPUs (AMD EPYC).", "HSE06 band edges of a bulk crystal in our DFT code (24 atoms): 9 s on 60 vCPUs (AMD EPYC).", "r²SCAN+rVV10 relaxation of a slab in our DFT code, 3 runs (72 to 170 atoms): 104 to 428 s each on 16 vCPUs (Intel Xeon).", "r²SCAN+rVV10 single point of a slab in our DFT code, 3 runs (72 to 170 atoms): 76 to 169 s each on 16 vCPUs (Intel Xeon)."]}